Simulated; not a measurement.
{"material": "Pnma TiSi(001) on Pmn2₁ Cu₃AsS₄(010)", "family": "metals on semiconductors and insulators", "design": {"substrate": "Cu3AsS4", "film": "TiSi", "fit": 1}, "method": "One abrupt interface between two stoichiometric slabs in vacuum, at 0 K, with the film strained to the substrate. Indices are on the axes of each space group's standard setting. Each crystal was relaxed beforehand in r²SCAN+rVV10 in VASP. The learned potential PET-MAD ranked its faces and endings, and with D3 chose the arrangement, and but for magnetic metals and some other magnets set the film's thinning and inner displacements and each slab's far face, which DFT holds as they are. r²SCAN+rVV10 in our DFT code (PAW, 480 eV, dipole correction) relaxed up to 6 Å on each side of the interface, and the same atoms of each slab alone, for up to three pairs of endings. The values are those of the pair with the highest work of separation less the cost of its two cuts, which is the potential's less what the bare slabs gain in DFT. Band edges are those of the unstrained bulk crystals in HSE06, plus any spin–orbit shift from r²SCAN in VASP, lined up by the atoms' potentials in each slab's middle, and followed to the interface along any field there.", "check_against_measurements": {"summary": "The barriers were compared with published measurements on 249 pairs, whatever face was measured and with a pair's two barriers related by its measured gap, and were 0.45 eV off for electrons and 0.53 for holes (root mean square), with the largest misses on wide gaps. Their differences between two substrates under one metal beat predicting none, though for electrons only narrowly without the gaps of over 5 eV, but those between two metals on one substrate didn't: they were 0.44 eV off against 0.38, though 70% of those measured at 0.2 eV or more had the right sign. The works were compared with those of 62 pairs, mostly from liquid drops on ceramics or glass and then raised by 28% (the median by which the solid metals' calculated surface energies exceed their liquids' measured surface tensions), and were 0.76 J/m² too high on average, most of all on nitrides, SiC and diamond, and their differences were worse than predicting none (1.04 against 0.54 J/m²). The dipole is unchecked. Where two metals' barriers were calculated to differ by 0.65 eV or more, the measured difference was typically a third of that, so a ranking of metals is the calculation's, and may not hold in real contacts. The 25 electron barriers that were calculated at 0.6 eV or less, with 1.5 eV or more for holes, were 0.5 eV too low on average. About a fifth of the library was added after this comparison: most of its magnets, ordered alloys and semimetals, every crystal of over 24 atoms, and those with Pr, Nd or a noble gas. Eleven electron barriers with those metals, seven of them Cr's, were then 0.77 eV off, or 0.43 without Cr on BN, which was 2.2 eV too low. Three more were stopped unfinished.", "properties": {"electron barrier": {"bar": "missed, with an error in a change of substrate of 0.63 eV, against a bar of 0.40 and 1.31 for predicting no change", "least_change_taken_as_resolved": "0.65 eV"}, "hole barrier": {"bar": "missed, with an error in a change of substrate of 0.80 eV, against a bar of 0.40 and 1.71 for predicting no change", "least_change_taken_as_resolved": "0.8 eV"}}, "failed": {"a barrier's change between two metals on one substrate": "an error of 0.44 eV, against a bar of 0.40 and 0.38 for predicting no change", "work of separation": "an error in a change of 1.04 J/m², against a bar of 0.45 and 0.54 for predicting no change"}}, "known_limit": "Against measurements of liquid metals on crystals with a gap, this method's works of separation did worse than predicting no change. They are those of ideal, clean faces, and can be many times the measured ones, above all on diamond, SiC and nitrides.", "warnings": ["Nothing tests how far the two crystals would react in time, or whether this interface could be grown. Other faces, endings or oxygen contents can give very different values."], "caution": "Some of these results are doubtful; see the notes after them.", "substrate": {"formula": "Cu3AsS4", "space_group": "Pmn2_1", "lattice_lengths_A": [7.335, 6.383, 6.107], "face": "(010)", "cells_in_the_ending": 1, "outer_planes_before_relaxing": "Cu₂S₂, CuAsS₂ at 1.1 Å", "on_the_relaxed_bare_face": "each element's outermost atom lies at a depth of 0.0 Å for S, 0.7 Å for Cu and 1.1 Å for As", "hse06_gap_eV": 0.97, "r2scan_rvv10_gap_without_spin_orbit_coupling_eV": 0.2, "spin_orbit_coupling_included": true, "bare_ionisation_energy_eV": 5.6, "bare_electron_affinity_eV": 4.63}, "film": {"formula": "TiSi", "space_group": "Pnma", "lattice_lengths_A": [6.5, 3.627, 4.988], "face": "(001)", "cells_in_the_ending": 1, "outer_planes_before_relaxing": "TiSi, TiSi at 1.2 Å, TiSi at 2.5 Å", "on_the_relaxed_bare_face": "each element's outermost atom lies at a depth of 0.0 Å for Si and 0.1 Å for Ti", "note": "The lattice lengths are the unstrained crystal's, and the bare levels the strained film's.", "bare_work_function_eV": 3.96}, "fit": "4 cells of TiSi(001) on 2 of Cu₃AsS₄(010), with [1-10] along [100], in 89.6 Å² and 208 atoms; the film is strained by −0.7% and −4.3% in the plane and +1.2% along its normal", "values": {"electron_barrier_eV": 0.47, "hole_barrier_eV": 0.5, "work_of_separation_J_per_m2": 2.22, "shortest_distance_across_A": 2.18, "interface_dipole_eV": -1.14}, "standard_errors": {"electron_barrier_eV": 0.2, "hole_barrier_eV": 0.2, "interface_dipole_eV": 0.2}, "definitions": {"electron_barrier_eV": "The substrate's conduction edge less the Fermi level.", "hole_barrier_eV": "The Fermi level less the substrate's valence edge.", "work_of_separation_J_per_m2": "The energy to part the interface into two relaxed slabs, with the film still strained.", "shortest_distance_across_A": "The shortest distance between an atom of the substrate and one of the film.", "interface_dipole_eV": "How far joining raises the film's levels against the substrate's, from where a common vacuum level puts them.", "standard_errors": "Rough allowances for tied endings, a field in a slab, charge in r²SCAN's bands or a semimetal's gap on the k-mesh. They aren't statistical, and leave out the method's own error."}, "search": ["the learned potential PET-MAD, with D3's dispersion, relaxed 32 placings, and has a work of separation of 2.42 J/m² for this one", "Cu₃AsS₄ ends, before relaxing and in one cell of its face, in Cu₂S₂, CuAsS₂ at 1.1 Å", "TiSi ends, before relaxing and in one cell of its face, in TiSi, TiSi at 1.2 Å, TiSi at 2.5 Å"], "other_endings": [], "bonding": "shortest distance across 2.18 Å (Si–S, the film's atom first); contacts within 1.17 times their covalent radii and 0.7 Å of both atoms' shortest: Si–S 3.3 per nm² at 2.18–2.24 Å, Si–Cu 6.7 per nm² at 2.33–2.43 Å, Ti–S 13.4 per nm² at 2.40–3.01 Å, Ti–Cu 10.0 per nm² at 2.66–2.98 Å", "structure": {"cell_A": [[0.0, 7.335, 0.0], [-12.215, 0.0, 0.0], [0.0, 0.0, 50.4]], "symbols": "S S Cu Cu S As Cu S S Cu As S Cu Cu S S S S Cu Cu S As Cu S S Cu As S Cu Cu S S S S Cu Cu S As Cu S S Cu As S Cu Cu S S S S Cu Cu S As Cu S S Cu As S Cu Cu S S S S Cu Cu S As Cu S S Cu As S Cu Cu S S S S Cu Cu S As Cu S S Cu As S Cu Cu S S S S Cu Cu S As Cu S S Cu As S Cu Cu S S S S Cu Cu S As Cu S S Cu As S Cu Cu S S Ti Si Si Ti Ti Si Si Ti Ti Si Si Ti Ti Si Si Ti Ti Si Si Ti Ti Si Si Ti Ti Si Si Ti Ti Si Si Ti Ti Si Si Ti Ti Si Si Ti Ti Si Si Ti Ti Si Si Ti Ti Si Si Ti Ti Si Si Ti Ti Si Si Ti Ti Si Si Ti Ti Si Si Ti Ti Si Si Ti Ti Si Si Ti Ti Si Si Ti", "substrate_atoms": 128, "positions_from_the_learned_potential_A": [[-5.44, 1.86, 6.9], [-5.44, 5.47, 6.91], [-3.38, 1.77, 7.62], [-3.38, 5.55, 7.62], [-2.28, 3.66, 7.88], [-6.14, 3.66, 7.99], [-12.14, 7.33, 8.12], [-2.23, 7.33, 8.22], [-5.35, 3.67, 10.11], [-3.08, 3.67, 10.06], [-3.07, 7.33, 10.3], [-5.31, 7.33, 10.29], [-0.04, 1.87, 11.23], [-0.05, 5.47, 11.23], [-2.3, 1.86, 11.29], [-2.3, 5.47, 11.29], [-5.35, 1.84, 13.36], [-5.35, 5.5, 13.36], [-3.1, 1.82, 13.42], [-3.1, 5.51, 13.42], [-2.24, 3.67, 14.4], [-6.11, 3.67, 14.43], [-0.01, 0.0, 14.5], [-2.27, 0.0, 14.51], [-5.33, 3.67, 16.52], [-3.06, 3.67, 16.52], [-3.05, 0.0, 16.6], [-5.29, 0.0, 16.63], [-0.04, 1.85, 17.61], [-0.04, 5.49, 17.61], [-2.3, 1.83, 17.67], [-2.3, 5.51, 17.67], [-5.35, 1.84, 19.74], [-5.35, 5.5, 19.74], [-3.1, 1.82, 19.8], [-3.1, 5.51, 19.8], [-2.24, 3.67, 20.78], [-6.11, 3.67, 20.81], [-0.01, 0.0, 20.89], [-2.27, 0.0, 20.89], [-5.33, 3.67, 22.9], [-3.06, 3.67, 22.91], [-3.05, 0.0, 22.98], [-5.29, 0.0, 23.01], [-0.04, 1.85, 23.99], [-0.04, 5.49, 23.99], [-2.3, 1.83, 24.05], [-2.3, 5.51, 24.05], [-5.4, 1.93, 26.14], [-5.39, 5.42, 26.13], [-3.14, 1.93, 26.16], [-3.14, 5.33, 26.18], [-2.19, 3.63, 27.36], [-6.0, 3.7, 27.47], [-0.03, 7.3, 27.03], [-2.28, 7.27, 26.98], [-4.22, 4.03, 30.54], [-2.57, 2.77, 29.43], [-2.81, 0.4, 29.05], [-5.0, 7.28, 29.2], [-11.24, 1.67, 30.32], [-11.25, 5.54, 30.76], [-1.12, 2.09, 31.11], [-1.59, 6.01, 30.6], [-11.55, 1.86, 6.9], [-11.54, 5.47, 6.91], [-9.49, 1.77, 7.62], [-9.49, 5.55, 7.62], [-8.39, 3.66, 7.88], [-0.03, 3.66, 7.99], [-6.03, 7.33, 8.12], [-8.33, 7.33, 8.22], [-11.46, 3.67, 10.11], [-9.18, 3.67, 10.06], [-9.17, 7.33, 10.3], [-11.42, 7.33, 10.29], [-6.15, 1.87, 11.23], [-6.15, 5.47, 11.23], [-8.41, 1.86, 11.29], [-8.41, 5.47, 11.29], [-11.46, 1.84, 13.36], [-11.46, 5.5, 13.36], [-9.2, 1.82, 13.42], [-9.2, 5.51, 13.42], [-8.34, 3.67, 14.4], [-12.21, 3.67, 14.43], [-6.11, 0.0, 14.5], [-8.38, 0.0, 14.51], [-11.44, 3.67, 16.52], [-9.17, 3.67, 16.52], [-9.16, 0.0, 16.6], [-11.4, 0.0, 16.63], [-6.15, 1.85, 17.61], [-6.15, 5.49, 17.61], [-8.41, 1.83, 17.67], [-8.41, 5.51, 17.67], [-11.46, 1.84, 19.74], [-11.46, 5.5, 19.74], [-9.2, 1.82, 19.8], [-9.2, 5.51, 19.8], [-8.34, 3.67, 20.78], [-12.21, 3.67, 20.81], [-6.11, 0.0, 20.89], [-8.38, 0.0, 20.89], [-11.44, 3.67, 22.9], [-9.17, 3.67, 22.91], [-9.16, 0.0, 22.98], [-11.4, 0.0, 23.01], [-6.15, 1.85, 23.99], [-6.15, 5.49, 23.99], [-8.41, 1.83, 24.05], [-8.41, 5.51, 24.05], [-11.48, 1.9, 26.12], [-11.49, 5.36, 26.11], [-9.23, 1.98, 26.19], [-9.23, 5.43, 26.14], [-8.32, 3.74, 27.35], [-12.09, 3.62, 27.47], [-6.12, 0.01, 27.13], [-8.38, 0.05, 27.05], [-10.19, 3.58, 30.74], [-8.65, 4.65, 29.39], [-8.94, 7.12, 29.14], [-11.22, 7.16, 29.08], [-5.01, 1.65, 30.74], [-5.52, 6.64, 31.37], [-7.33, 2.28, 30.56], [-7.36, 5.42, 31.1], [-4.57, 0.79, 43.39], [-2.21, 0.24, 43.5], [-3.81, 3.09, 42.53], [-6.19, 3.72, 42.26], [-2.66, 1.01, 41.01], [-5.05, 1.66, 40.97], [-6.57, 4.4, 39.85], [-4.18, 3.77, 39.8], [-4.67, 0.95, 38.52], [-2.28, 0.31, 38.44], [-3.8, 3.06, 37.36], [-6.19, 3.69, 37.29], [-2.66, 1.02, 36.03], [-5.05, 1.66, 35.95], [-6.58, 4.4, 34.87], [-4.19, 3.76, 34.76], [-4.7, 0.95, 33.58], [-2.36, 0.33, 33.48], [-3.72, 2.86, 32.36], [-6.18, 3.71, 32.28], [-1.52, 2.62, 43.39], [-11.38, 2.07, 43.5], [-0.76, 4.92, 42.53], [-3.14, 5.55, 42.26], [-11.82, 2.85, 41.01], [-2.0, 3.49, 40.97], [-3.52, 6.23, 39.85], [-1.13, 5.6, 39.8], [-1.61, 2.78, 38.52], [-11.44, 2.14, 38.44], [-0.75, 4.89, 37.36], [-3.13, 5.51, 37.3], [-11.82, 2.84, 36.02], [-1.99, 3.48, 35.92], [-3.51, 6.22, 34.92], [-1.13, 5.61, 34.78], [-1.56, 2.76, 33.47], [-11.4, 2.15, 33.45], [-0.73, 4.79, 32.36], [-3.11, 5.41, 32.35], [-10.68, 4.46, 43.39], [-8.32, 3.91, 43.5], [-9.92, 6.75, 42.53], [-0.09, 0.05, 42.26], [-8.76, 4.68, 41.01], [-11.16, 5.33, 40.97], [-0.47, 0.73, 39.85], [-10.29, 0.1, 39.8], [-10.78, 4.62, 38.52], [-8.38, 3.98, 38.44], [-9.91, 6.73, 37.36], [-0.08, 0.02, 37.27], [-8.76, 4.68, 36.03], [-11.15, 5.29, 35.89], [-0.49, 0.74, 34.84], [-10.32, 0.1, 34.81], [-10.74, 4.64, 33.35], [-8.39, 3.99, 33.5], [-10.0, 6.91, 32.31], [-0.28, 0.08, 32.23], [-7.62, 6.29, 43.39], [-5.27, 5.74, 43.5], [-6.87, 1.25, 42.53], [-9.25, 1.89, 42.26], [-5.71, 6.52, 41.01], [-8.11, 7.16, 40.97], [-9.63, 2.57, 39.85], [-7.24, 1.93, 39.8], [-7.72, 6.45, 38.52], [-5.33, 5.81, 38.44], [-6.86, 1.22, 37.36], [-9.24, 1.85, 37.29], [-5.72, 6.52, 36.02], [-8.1, 7.14, 35.89], [-9.63, 2.57, 34.88], [-7.23, 1.93, 34.75], [-7.78, 6.4, 33.33], [-5.31, 5.83, 33.53], [-6.8, 1.13, 32.34], [-9.17, 1.98, 32.25]], "relaxed_positions_A": [[-5.44, 1.86, 6.9], [-5.44, 5.47, 6.91], [-3.38, 1.77, 7.62], [-3.38, 5.55, 7.62], [-2.28, 3.66, 7.88], [-6.14, 3.66, 7.99], [-12.14, 7.33, 8.12], [-2.23, 7.33, 8.22], [-5.35, 3.67, 10.11], [-3.08, 3.67, 10.06], [-3.07, 7.33, 10.3], [-5.31, 7.33, 10.29], [-0.04, 1.87, 11.23], [-0.05, 5.47, 11.23], [-2.3, 1.86, 11.29], [-2.3, 5.47, 11.29], [-5.35, 1.84, 13.36], [-5.35, 5.5, 13.36], [-3.1, 1.82, 13.42], [-3.1, 5.51, 13.42], [-2.24, 3.67, 14.4], [-6.11, 3.67, 14.43], [-0.01, 0.0, 14.5], [-2.27, 0.0, 14.51], [-5.33, 3.67, 16.52], [-3.06, 3.67, 16.52], [-3.05, 0.0, 16.6], [-5.29, 0.0, 16.63], [-0.04, 1.85, 17.61], [-0.04, 5.49, 17.61], [-2.3, 1.83, 17.67], [-2.3, 5.51, 17.67], [-5.35, 1.84, 19.74], [-5.35, 5.5, 19.74], [-3.1, 1.82, 19.8], [-3.1, 5.51, 19.8], [-2.24, 3.67, 20.78], [-6.11, 3.67, 20.81], [-0.01, 0.0, 20.89], [-2.27, 0.0, 20.89], [-5.33, 3.67, 22.9], [-3.06, 3.67, 22.91], [-3.05, 0.0, 22.98], [-5.29, 0.0, 23.01], [-0.04, 1.85, 23.99], [-0.04, 5.49, 23.99], [-2.3, 1.83, 24.05], [-2.3, 5.51, 24.05], [-5.4, 1.91, 26.14], [-5.4, 5.43, 26.13], [-3.15, 1.91, 26.14], [-3.15, 5.32, 26.19], [-2.18, 3.62, 27.33], [-5.99, 3.69, 27.47], [-0.04, 7.3, 27.06], [-2.3, 7.27, 26.95], [-4.21, 4.02, 30.54], [-2.51, 2.76, 29.39], [-2.81, 0.36, 29.01], [-5.02, 7.34, 29.22], [-11.31, 1.79, 30.14], [-11.25, 5.53, 30.84], [-1.15, 2.08, 31.11], [-1.5, 5.87, 30.63], [-11.55, 1.86, 6.9], [-11.54, 5.47, 6.91], [-9.49, 1.77, 7.62], [-9.49, 5.55, 7.62], [-8.39, 3.66, 7.88], [-0.03, 3.66, 7.99], [-6.03, 7.33, 8.12], [-8.33, 7.33, 8.22], [-11.46, 3.67, 10.11], [-9.18, 3.67, 10.06], [-9.17, 7.33, 10.3], [-11.42, 7.33, 10.29], [-6.15, 1.87, 11.23], [-6.15, 5.47, 11.23], [-8.41, 1.86, 11.29], [-8.41, 5.47, 11.29], [-11.46, 1.84, 13.36], [-11.46, 5.5, 13.36], [-9.2, 1.82, 13.42], [-9.2, 5.51, 13.42], [-8.34, 3.67, 14.4], [-12.21, 3.67, 14.43], [-6.11, 0.0, 14.5], [-8.38, 0.0, 14.51], [-11.44, 3.67, 16.52], [-9.17, 3.67, 16.52], [-9.16, 0.0, 16.6], [-11.4, 0.0, 16.63], [-6.15, 1.85, 17.61], [-6.15, 5.49, 17.61], [-8.41, 1.83, 17.67], [-8.41, 5.51, 17.67], [-11.46, 1.84, 19.74], [-11.46, 5.5, 19.74], [-9.2, 1.82, 19.8], [-9.2, 5.51, 19.8], [-8.34, 3.67, 20.78], [-12.21, 3.67, 20.81], [-6.11, 0.0, 20.89], [-8.38, 0.0, 20.89], [-11.44, 3.67, 22.9], [-9.17, 3.67, 22.91], [-9.16, 0.0, 22.98], [-11.4, 0.0, 23.01], [-6.15, 1.85, 23.99], [-6.15, 5.49, 23.99], [-8.41, 1.83, 24.05], [-8.41, 5.51, 24.05], [-11.48, 1.9, 26.11], [-11.48, 5.38, 26.1], [-9.23, 1.99, 26.2], [-9.22, 5.5, 26.15], [-8.3, 3.75, 27.31], [-12.08, 3.63, 27.46], [-6.11, 0.0, 27.2], [-8.37, 0.09, 27.08], [-10.18, 3.59, 30.7], [-8.62, 4.65, 29.37], [-9.03, 7.14, 29.15], [-11.28, 7.17, 29.08], [-5.02, 1.67, 30.81], [-5.55, 6.67, 31.4], [-7.34, 2.28, 30.56], [-7.35, 5.44, 31.06], [-4.56, 0.77, 43.48], [-2.2, 0.22, 43.58], [-3.8, 3.07, 42.62], [-6.18, 3.7, 42.34], [-2.64, 1.0, 41.09], [-5.04, 1.64, 41.05], [-6.56, 4.38, 39.93], [-4.17, 3.75, 39.88], [-4.65, 0.93, 38.61], [-2.26, 0.29, 38.52], [-3.79, 3.04, 37.44], [-6.18, 3.69, 37.35], [-2.65, 0.99, 36.09], [-5.04, 1.64, 36.01], [-6.57, 4.39, 34.91], [-4.19, 3.75, 34.82], [-4.7, 0.94, 33.62], [-2.35, 0.3, 33.49], [-3.72, 2.87, 32.39], [-6.18, 3.73, 32.27], [-1.5, 2.6, 43.48], [-11.36, 2.06, 43.58], [-0.74, 4.9, 42.62], [-3.13, 5.54, 42.34], [-11.8, 2.83, 41.09], [-1.98, 3.48, 41.05], [-3.5, 6.22, 39.93], [-1.12, 5.58, 39.88], [-1.6, 2.77, 38.61], [-11.42, 2.13, 38.52], [-0.74, 4.88, 37.44], [-3.13, 5.52, 37.36], [-11.81, 2.82, 36.09], [-1.98, 3.47, 35.97], [-3.5, 6.21, 34.96], [-1.11, 5.61, 34.83], [-1.56, 2.76, 33.52], [-11.39, 2.16, 33.48], [-0.7, 4.79, 32.42], [-3.1, 5.38, 32.37], [-10.66, 4.44, 43.48], [-8.31, 3.89, 43.58], [-9.91, 6.74, 42.62], [-0.07, 0.04, 42.34], [-8.75, 4.67, 41.09], [-11.14, 5.31, 41.05], [-0.45, 0.72, 39.93], [-10.28, 0.08, 39.88], [-10.76, 4.6, 38.61], [-8.37, 3.96, 38.52], [-9.9, 6.71, 37.44], [-0.07, 0.02, 37.34], [-8.75, 4.65, 36.09], [-11.14, 5.29, 35.97], [-0.48, 0.74, 34.88], [-10.3, 0.1, 34.86], [-10.73, 4.66, 33.46], [-8.38, 3.96, 33.52], [-9.98, 6.86, 32.34], [-0.24, 0.11, 32.24], [-7.61, 6.27, 43.48], [-5.25, 5.72, 43.58], [-6.85, 1.24, 42.62], [-9.23, 1.87, 42.34], [-5.7, 6.5, 41.09], [-8.09, 7.15, 41.05], [-9.61, 2.55, 39.93], [-7.22, 1.92, 39.88], [-7.71, 6.43, 38.61], [-5.32, 5.79, 38.52], [-6.84, 1.21, 37.44], [-9.23, 1.85, 37.35], [-5.7, 6.49, 36.09], [-8.09, 7.12, 35.94], [-9.62, 2.56, 34.92], [-7.22, 1.92, 34.81], [-7.76, 6.38, 33.36], [-5.29, 5.8, 33.55], [-6.82, 1.15, 32.36], [-9.2, 1.96, 32.24]], "largest_force_eV_per_A": 0.079}, "notes_on_the_results": {"warnings": ["The Fermi level has reached r²SCAN's own valence band, whose carriers hold it back, so the barriers are less sure. The edges are read just behind the relaxed atoms.", "The joined cell has rearranged, moving an atom of S in Cu₃AsS₄ by 1.9 Å, and another search could end elsewhere.", "The crystals have begun to react or mix, and the values include that. These atoms have lost at least half of their shortest bonds to their own crystal, and are bonded to the other: 1 S of Cu₃AsS₄ (from As to Si) and 1 S of Cu₃AsS₄ (from Cu to Si)."]}, "run_times": ["structure search with the learned potential PET-MAD and D3 (208 atoms): 640 s on 16 vCPUs (AMD EPYC).", "r²SCAN+rVV10 potentials and edges of a bulk crystal in our DFT code (16 atoms): 9 s on 16 vCPUs (AMD EPYC).", "HSE06 band edges of a bulk crystal in our DFT code (16 atoms): 26 s on 16 vCPUs (Intel Xeon).", "r²SCAN+rVV10 relaxation of a slab in our DFT code, 3 runs (80 to 208 atoms): 73 to 1,756 s each on 16 vCPUs (AMD EPYC, Intel Xeon).", "r²SCAN+rVV10 single point of a slab in our DFT code (208 atoms): 381 s on 60 vCPUs (Intel Xeon).", "r²SCAN+rVV10 single point of a slab in our DFT code, 2 runs (80 to 128 atoms): 91 to 287 s each on 16 vCPUs (AMD EPYC, Intel Xeon)."]}